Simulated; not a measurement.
{"material": "F-43m BeTe(110) on F-43m GaAs(110)", "family": "junctions of semiconductors and insulators", "design": {"substrate": "GaAs", "film": "BeTe", "fit": 1}, "method": "One abrupt interface between two stoichiometric slabs in vacuum, at 0 K, with the film strained to the substrate. Indices are on the axes of each space group's standard setting. Each crystal was relaxed beforehand in r²SCAN+rVV10 in VASP. The learned potential PET-MAD ranked its faces and endings, and with D3 chose the arrangement, and but for magnetic metals and some other magnets set the film's thinning and inner displacements and each slab's far face, which DFT holds as they are. r²SCAN+rVV10 in our DFT code (PAW, 480 eV, dipole correction) relaxed up to 6 Å on each side of the interface, and the same atoms of each slab alone, for up to three pairs of endings. The values are those of the pair with the highest work of separation less the cost of its two cuts, which is the potential's less what the bare slabs gain in DFT. Band edges are those of the unstrained bulk crystals in HSE06, plus any spin–orbit shift from r²SCAN in VASP, lined up by the atoms' potentials in each slab's middle, and followed to the interface along any field there.", "check_against_measurements": {"summary": "The valence offsets were compared with published measurements on 103 pairs, whatever face was measured, and the conduction offsets on 40, many of them derived from measured gaps. They were 0.91 and 0.93 eV off (root mean square). Half of the valence offsets were within 0.38 eV, but 19 missed by over 1 eV, and the worst by 3.9 eV. Sorted afterwards, those with a face that is said to be made neutral by a partly filled plane, or with a warning of a field, did no better than predicting no change, and those with a gap of over 6 eV were about 1.2 eV off. The work and the dipole are unchecked. About a fifth of the library was added after this comparison: most of its magnets, ordered alloys and semimetals, every crystal of over 24 atoms, and those with Pr, Nd or a noble gas.", "properties": {"valence offset": {"bar": "missed, with a mean error in a change of 0.92 eV, against a bar of 0.35 and 1.76 for predicting no change", "least_change_taken_as_resolved": "0.95 eV"}, "conduction offset": {"bar": "missed, with a mean error in a change of 0.70 eV, against a bar of 0.35 and 1.42 for predicting no change", "least_change_taken_as_resolved": "0.95 eV"}}}, "known_limit": "Our DFT code often warns that a k-mesh, which is shifted off Γ, lacks the crystal's symmetry. For 107 bulk crystals with that warning, the HSE06 gaps were within 0.1 eV of VASP's. Its effect on the slabs is untested.", "warnings": ["Nothing tests how far the two crystals would react in time, or whether this interface could be grown. Other faces, endings or oxygen contents can give very different values."], "substrate": {"formula": "GaAs", "space_group": "F-43m", "lattice_lengths_A": [5.65, 5.65, 5.65], "face": "(110)", "cells_in_the_ending": 1, "outer_planes_before_relaxing": "GaAs, GaAs at 2.0 Å", "on_the_relaxed_bare_face": "each element's outermost atom lies at a depth of 0.0 Å for As and 0.7 Å for Ga", "hse06_gap_eV": 1.31, "r2scan_rvv10_gap_without_spin_orbit_coupling_eV": 1.02, "spin_orbit_coupling_included": true, "bare_ionisation_energy_eV": 5.17, "bare_electron_affinity_eV": 3.86}, "film": {"formula": "BeTe", "space_group": "F-43m", "lattice_lengths_A": [5.645, 5.645, 5.645], "face": "(110)", "cells_in_the_ending": 1, "outer_planes_before_relaxing": "BeTe, BeTe at 2.0 Å", "on_the_relaxed_bare_face": "each element's outermost atom lies at a depth of 0.0 Å for Te and 0.6 Å for Be", "note": "The lattice lengths are the unstrained crystal's, and the bare levels the strained film's.", "hse06_gap_eV": 2.38, "r2scan_rvv10_gap_without_spin_orbit_coupling_eV": 2.3, "spin_orbit_coupling_included": true, "bare_ionisation_energy_eV": 5.42, "bare_electron_affinity_eV": 3.04}, "fit": "1 cell of BeTe(110) on 1 of GaAs(110), with [1-10] along [1-10], in 22.6 Å² and 44 atoms; the film is strained by +0.1% and +0.1% in the plane and +0.1% along its normal", "values": {"valence_offset_eV": -0.35, "conduction_offset_eV": 0.72, "work_of_separation_J_per_m2": 1.41, "shortest_distance_across_A": 2.22, "interface_dipole_eV": -0.1, "alignment": "straddling (type I), with the lower conduction edge in GaAs and the higher valence edge in GaAs"}, "standard_errors": {}, "definitions": {"valence_offset_eV": "The film's valence edge less the substrate's.", "conduction_offset_eV": "The film's conduction edge less the substrate's.", "work_of_separation_J_per_m2": "The energy to part the interface into two relaxed slabs, with the film still strained.", "shortest_distance_across_A": "The shortest distance between an atom of the substrate and one of the film.", "interface_dipole_eV": "How far joining raises the film's levels against the substrate's, from where a common vacuum level puts them."}, "search": ["the learned potential PET-MAD, with D3's dispersion, relaxed 32 placings, and has a work of separation of 1.41 J/m² for this one", "GaAs ends, before relaxing and in one cell of its face, in GaAs, GaAs at 2.0 Å", "BeTe ends, before relaxing and in one cell of its face, in BeTe, BeTe at 2.0 Å"], "other_endings": [], "bonding": "shortest distance across 2.22 Å (Be–As, the film's atom first); contacts within 1.17 times their covalent radii and 0.7 Å of both atoms' shortest: Be–As 4.4 per nm² at 2.22 Å, Te–Ga 4.4 per nm² at 2.67 Å", "structure": {"cell_A": [[3.995, 0.0, 0.0], [0.0, 5.65, 0.0], [0.0, 0.0, 56.0]], "symbols": "Ga As Ga As Ga As Ga As Ga As Ga As Ga As Ga As Ga As Ga As Ga As Ga As Be Te Be Te Be Te Be Te Be Te Be Te Be Te Be Te Be Te Be Te", "substrate_atoms": 24, "positions_from_the_learned_potential_A": [[1.99, 2.42, 7.54], [3.99, 1.23, 6.87], [3.99, 0.01, 9.02], [1.99, 4.25, 9.12], [2.0, 2.81, 11.12], [3.99, 1.39, 11.09], [0.0, 0.0, 13.1], [2.0, 4.24, 13.1], [2.0, 2.82, 15.1], [0.0, 1.41, 15.1], [0.0, 0.0, 17.1], [2.0, 4.24, 17.1], [2.0, 2.82, 19.1], [0.0, 1.41, 19.1], [0.0, 0.0, 21.09], [2.0, 4.24, 21.09], [2.0, 2.82, 23.09], [0.0, 1.41, 23.09], [3.99, 5.64, 25.08], [2.0, 4.23, 25.09], [2.0, 2.83, 27.1], [3.99, 1.41, 27.06], [0.0, 5.57, 28.98], [2.0, 4.18, 29.14], [3.98, 5.31, 48.49], [1.99, 4.2, 49.13], [1.99, 2.91, 47.05], [3.99, 1.49, 46.97], [3.98, 0.06, 44.98], [1.99, 4.3, 45.0], [1.99, 2.9, 43.01], [3.98, 1.49, 43.01], [3.98, 0.08, 41.01], [1.99, 4.31, 41.01], [1.99, 2.9, 39.01], [3.98, 1.49, 39.01], [3.98, 0.08, 37.01], [1.99, 4.31, 37.01], [1.99, 2.91, 35.03], [3.99, 1.5, 35.04], [3.99, 0.07, 33.06], [1.99, 4.32, 33.03], [2.0, 2.95, 30.99], [3.99, 1.53, 31.11]], "relaxed_positions_A": [[1.99, 2.42, 7.54], [3.99, 1.23, 6.87], [3.99, 0.01, 9.02], [1.99, 4.25, 9.12], [2.0, 2.81, 11.12], [3.99, 1.39, 11.09], [0.0, 0.0, 13.1], [2.0, 4.24, 13.1], [2.0, 2.82, 15.1], [0.0, 1.41, 15.1], [0.0, 0.0, 17.1], [2.0, 4.24, 17.1], [2.0, 2.82, 19.1], [0.0, 1.41, 19.1], [0.0, 0.0, 21.09], [2.0, 4.24, 21.09], [2.0, 2.82, 23.09], [0.0, 1.41, 23.09], [3.99, 5.64, 25.08], [2.0, 4.23, 25.09], [2.0, 2.83, 27.1], [3.99, 1.41, 27.06], [0.0, 5.57, 28.98], [2.0, 4.18, 29.14], [3.98, 5.31, 48.49], [1.99, 4.2, 49.13], [1.99, 2.91, 47.05], [3.99, 1.49, 46.97], [3.98, 0.06, 44.98], [1.99, 4.3, 45.0], [1.99, 2.9, 43.01], [3.98, 1.49, 43.01], [3.98, 0.08, 41.01], [1.99, 4.31, 41.01], [1.99, 2.9, 39.01], [3.98, 1.49, 39.01], [3.98, 0.08, 37.01], [1.99, 4.31, 37.01], [1.99, 2.91, 35.03], [3.99, 1.5, 35.04], [3.99, 0.07, 33.06], [1.99, 4.32, 33.03], [2.0, 2.95, 30.99], [3.99, 1.53, 31.11]], "largest_force_eV_per_A": 0.065}, "run_times": ["structure search with the learned potential PET-MAD and D3 (44 atoms): 100 s on 16 vCPUs (AMD EPYC).", "r²SCAN+rVV10 potentials and edges of a bulk crystal in our DFT code, 2 runs (2 atoms): 4 to 9 s each on 16 vCPUs (AMD EPYC, Intel Xeon).", "HSE06 band edges of a bulk crystal in our DFT code, 2 runs (2 atoms): 6 to 11 s each on 16 vCPUs (Intel Xeon).", "r²SCAN+rVV10 relaxation of a slab in our DFT code, 3 runs (20 to 44 atoms): 18 to 47 s each on 16 vCPUs (AMD EPYC).", "r²SCAN+rVV10 single point of a slab in our DFT code, 3 runs (20 to 44 atoms): 11 to 57 s each on 16 vCPUs (AMD EPYC, Intel Xeon)."]}